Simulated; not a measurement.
{"formula": "Mn3NiP4", "space_group": "Pm", "property": "magnetic ground state among collinear orders", "method": {"name": "r²SCAN", "program": "dft", "known_error": "On metals of V to Ni other than oxides and halides in our tests, it told rightly whether a magnet has a net moment or is an antiferromagnet in 82 of 96, made strong magnets' net moments 14% too large on average, and gave moments to 13 of 22 that have no magnetic order. Its competing phases and elements may have used any of our builds. Put on one zero, their energies agreed within 0.13 meV per atom in nine of ten, but about one magnetic run in fifty ended in another state."}, "notes": ["The moments are spins alone, and a site's is that within a sphere whose radius is about 0.4 of its atom's shortest bond.", "A label such as Mn1 counts that element's sites, in the structure's order.", "Plain r²SCAN's moments in the antiferromagnetic metals that we tested were about right where the measured ones are large, but 1 to 2 μB too high where those are about 2 μB or less. Plain r²SCAN also gives moments, small or large, to many metals that have no magnetic order."], "caution": "Some of these results are doubtful; see the notes after them.", "structure": {"cell": {"a": 5.175, "b": 3.249, "c": 5.796, "beta": 90.02}, "sites": [["Mn", "1a", 0, 0, 0], ["Mn", "1a", 0.5006, 0, 0.0924], ["Mn", "1b", 0.5094, 0.5, 0.4856], ["Ni", "1b", 0.0092, 0.5, 0.5972], ["P", "1a", 0.3139, 0, 0.715], ["P", "1a", 0.8068, 0, 0.3716], ["P", "1b", 0.2014, 0.5, 0.2215], ["P", "1b", 0.689, 0.5, 0.8619]], "relaxed_in": "r²SCAN", "starting_structure": "a guess, made by putting other elements into another crystal's structure, and relaxing or resizing it with learned potentials"}, "values": {"magnetic_order": "antiferromagnetic", "kind_of_order_is_decided_in_this_method": false, "net_moment_μB_per_formula_unit": 0.0, "site_moments_μB": {"Mn1": [2.36, -2.36], "Mn2": [1.91, -1.91], "Mn3": [1.6, -1.6], "Ni": [0.18, -0.18], "P2": [0.1, -0.1], "P3": [0.11, -0.11], "P4": [0.05, -0.05]}, "list_of_orders": [{"order": "the ground state's order (spins opposed in none of the Mn1–Mn2 pairs at 2.64 Å, none of the Mn2–Mn3 pairs at 2.78 Å, all at 3.88 Å and none of the Mn1–Mn3 pairs at 4.11 Å)", "energy_meV_per_magnetic_atom": -40}, {"order": "spins opposed in half of the Mn1–Mn2 pairs at 2.64 Å, none of the Mn2–Mn3 pairs at 2.78 Å, all at 3.88 Å and all of the Mn1–Mn3 pairs at 4.11 Å", "energy_meV_per_magnetic_atom": -33}, {"order": "spins opposed in none of the Mn1–Mn2 pairs at 2.64 Å, all of the Mn2–Mn3 pairs at 2.78 Å, all at 3.88 Å and all of the Mn1–Mn3 pairs at 4.11 Å", "energy_meV_per_magnetic_atom": -28}, {"order": "parallel spins", "energy_meV_per_magnetic_atom": 0}, {"order": "spins opposed in all of the Mn1–Mn2 pairs at 2.64 Å, none of the Mn2–Mn3 pairs at 2.78 Å, all at 3.88 Å and all of the Mn1–Mn3 pairs at 4.11 Å", "energy_meV_per_magnetic_atom": 13.7}]}, "ground_state": {"method": "r²SCAN", "program": "dft", "energy_above_hull_meV_per_atom": 20}, "notes_on_the_results": {"notes": ["By their coarse meshes of k-points, the list's energies can be several meV off.", "The magnetic order is undecided, since the lowest states are too close to rank with confidence. One of them has a net moment of 2.7 μB per formula unit, and the values are for another. Spins are parallel out to 3.25 Å, and opposed in all of the Mn2–Mn3 pairs at 3.87 Å and in none of the Mn1–Mn3 pairs at 4.12 Å. The spins form (001) layers 2.5 to 3.2 Å apart, two up and two down.", "This is the lowest state found from 30 collinear starts. The list's distances and energies, per Mn, are from rougher runs with fewer k-points, on the structure relaxed from parallel spins. With the two compared states relaxed and with the full k-points, this state lies 42 meV per Mn below parallel spins. The list leaves out further states, from −22 up."]}}